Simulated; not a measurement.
{"formula": "Li3CaFeN3", "space_group": "R-3", "property": "band gap", "method": {"name": "HSE06, without phonons or spin–orbit coupling", "program": "dft", "known_error": "In our tests HSE06 and r²SCAN disagreed on which magnets are half-metals, as on Co₂MnSi and Co₂FeSi, and we have no test of one spin's gap against measurement."}, "notes": ["HSE06 exaggerates a metal's splitting of the spins, and can make a half-metal of one that really has no such gap, or no moments.", "The calculation keeps the crystal's symmetry, so it could miss a gap that needs orbitals or charges to order, or atoms to pair.", "The remaining notes are on the crystal's structure and ground state.", "r²SCAN can give a metal moments that are too large, or that the real one lacks, and can choose the wrong order."], "caution": "The crystal's structure or ground state is in some doubt; see the notes after the results.", "structure": {"cell": {"a": 5.702, "c": 18.469}, "sites": [["Li", "18f", 0.0232, 0.3912, 0.3704], ["Ca", "6c", 0, 0, 0.1626], ["Fe", "6c", 0, 0, 0.4326], ["N", "18f", 0.0059, 0.3048, 0.5872]], "relaxed_in": "r²SCAN", "starting_structure": "a guess, made by putting other elements into a known structure and scaling its cell"}, "values": {"band_gap_eV": 0.0, "gap_of_one_spin_eV": 3.17}, "ground_state": {"method": "r²SCAN", "program": "dft", "energy_above_hull_meV_per_atom": 0, "band_gap_eV": 0.0, "magnetic_order": "ferromagnetic"}, "notes_on_the_results": {"notes": ["It is a half-metal in HSE06: the minority spin has a gap of 3.17 eV, with the Fermi level about 2.2 eV above the gap's lower edge.", "In r²SCAN it is a half-metal too.", "The remaining notes are on the crystal's structure and ground state.", "Without a U, r²SCAN may turn an insulating nitride with moments into a metal: in our tests HSE06 opened a gap of over 0.3 eV in 12 of 40 such metals."]}, "run_times": {"this_property": ["HSE06 single point with band energies, 2 runs (16 atoms, 98 k-points, bands at 6 k-points, spin-polarised): 43 to 73 s each on 16 vCPUs (Intel Xeon).", "PBEsol+U single point, 6 runs (16 atoms, 16 k-points, spin-polarised): 9 to 19 s each on 4 vCPUs (Intel Xeon), summing to 89 s.", "PBEsol+U search for the lowest filling of the orbitals (16 atoms, 16 k-points, spin-polarised, light settings): 6 s on 4 vCPUs (Intel Xeon).", "Together these used 37 vCPU-minutes."]}}